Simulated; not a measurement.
{"series": "Adsorption of H2S and the thiols, RSH, on TiN(111), with a full layer of O in the places of the next N", "what_changes": "the group R", "about": "These values are gathered from the members' own records, and the series may have further members that aren't given here. A pair of members is compared in the methods that have both. The methods disagree on it if two put it in opposite orders, each by more than any stated margin, and it's otherwise too close to tell if one is within that margin. Signs are counted likewise. A percentage is null where the mean size is within the margin. Agreement between methods doesn't show that they're right.", "quantities": [{"quantity": "adsorption energy, in eV", "methods_and_checks": ["Plane-wave PAW DFT, with one adsorbate in a periodic slab's cell. A learned potential proposed the poses, r²SCAN+rVV10 relaxed the best, and the other functionals took its lowest structure, which they relaxed again on metals and left as it was elsewhere, so another form may be lower in them. Each value is for the lowest structure found in which the adsorbate stays whole, counted from the clean slab and the free adsorbate, and is negative for binding. A member that reacted in every start, or in effect in its lowest structure, is missing. Reactions weren't searched for and no barrier was calculated, so a member with no remark on a lower product may be only metastable too. Members can also differ in their cell, as each one's coverage shows, and unlike surfaces in their slab's thickness and in how fully they're ended."], "members": [{"member": "H2S", "note": "1.1 per nm²; no bond to the surface; its class is unchecked against measurements", "r²SCAN+rVV10": -0.18, "rev-vdW-DF2": -0.16, "vdW-DF2": -0.19}, {"member": "MeSH", "note": "1.1 per nm²; S bonded to the surface's Ti at 2.68 Å; its class is unchecked against measurements; its own record has a doubt", "r²SCAN+rVV10": -0.41, "rev-vdW-DF2": -0.36, "vdW-DF2": -0.8, "RPBE": -0.04}, {"member": "EtSH", "note": "1.1 per nm²; S bonded to the surface's Ti at 2.69 Å; its class is unchecked against measurements; its own record has a doubt", "r²SCAN+rVV10": -0.46, "rev-vdW-DF2": -0.39, "vdW-DF2": -0.92}, {"member": "BuSH", "note": "1.1 per nm²; S bonded to the surface's Ti at 2.68 Å; its class is unchecked against measurements; its own record has a doubt", "r²SCAN+rVV10": -0.62, "rev-vdW-DF2": -0.54, "vdW-DF2": -1.12}, {"member": "HexSH", "note": "0.7 per nm²; S bonded to the surface's Ti at 2.67 Å; its class is unchecked against measurements; its own record has a doubt", "r²SCAN+rVV10": -0.74, "rev-vdW-DF2": -0.64, "vdW-DF2": -1.24}, {"member": "PhSH", "note": "1.1 per nm²; no bond to the surface; its class is unchecked against measurements; its own record has a doubt", "r²SCAN+rVV10": -0.68, "rev-vdW-DF2": -0.59, "vdW-DF2": -1.0}], "agreement": {"margin": 0.05, "all methods": {"on_each_member's_sign": {"agree": 5, "disagree": 0, "too_close_to_tell": 1}, "on_each_pair's_order": {"agree": 12, "disagree": 1, "too_close_to_tell": 2}}, "rev-vdW-DF2 against r²SCAN+rVV10": {"on_each_member's_sign": {"agree": 6, "disagree": 0}, "on_each_pair's_order": {"agree": 12, "disagree": 0, "too_close_to_tell": 3}, "mean_difference": 0.0683, "mean_absolute_difference_as_percent_of_the_mean_size": 13.3, "mean_absolute_difference_in_changes_between_members_as_percent_of_their_mean_size": 14.1}, "vdW-DF2 against r²SCAN+rVV10": {"on_each_member's_sign": {"agree": 6, "disagree": 0}, "on_each_pair's_order": {"agree": 13, "disagree": 1, "too_close_to_tell": 1}, "mean_difference": -0.363, "mean_absolute_difference_as_percent_of_the_mean_size": 70.6, "mean_absolute_difference_in_changes_between_members_as_percent_of_their_mean_size": 81.2}}}]}